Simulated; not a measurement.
{"material": "P4/mmm CoPt(001) on I4/m Ba₂CaWO₆(110)", "family": "metals on semiconductors and insulators", "design": {"substrate": "Ba2CaWO6", "film": "CoPt", "fit": 1}, "method": "One abrupt interface between two stoichiometric slabs in vacuum, at 0 K, with the film strained to the substrate. Indices are on the axes of each space group's standard setting. Each crystal was relaxed beforehand in r²SCAN+rVV10 in VASP. The learned potential PET-MAD ranked its faces and endings, and with D3 chose the arrangement, and but for magnetic metals and some other magnets set the film's thinning and inner displacements and each slab's far face, which DFT holds as they are. r²SCAN+rVV10 in our DFT code (PAW, 480 eV, dipole correction) relaxed up to 6 Å on each side of the interface, and the same atoms of each slab alone, for up to three pairs of endings. The values are those of the pair with the highest work of separation less the cost of its two cuts, which is the potential's less what the bare slabs gain in DFT. Band edges are those of the unstrained bulk crystals in HSE06, plus any spin–orbit shift from r²SCAN in VASP, lined up by the atoms' potentials in each slab's middle, and followed to the interface along any field there.", "check_against_measurements": {"summary": "The barriers were compared with published measurements on 249 pairs, whatever face was measured and with a pair's two barriers related by its measured gap, and were 0.45 eV off for electrons and 0.53 for holes (root mean square), with the largest misses on wide gaps. Their differences between two substrates under one metal beat predicting none, though for electrons only narrowly without the gaps of over 5 eV, but those between two metals on one substrate didn't: they were 0.44 eV off against 0.38, though 70% of those measured at 0.2 eV or more had the right sign. The works were compared with those of 62 pairs, mostly from liquid drops on ceramics or glass and then raised by 28% (the median by which the solid metals' calculated surface energies exceed their liquids' measured surface tensions), and were 0.76 J/m² too high on average, most of all on nitrides, SiC and diamond, and their differences were worse than predicting none (1.04 against 0.54 J/m²). The dipole is unchecked. Where two metals' barriers were calculated to differ by 0.65 eV or more, the measured difference was typically a third of that, so a ranking of metals is the calculation's, and may not hold in real contacts. The 25 electron barriers that were calculated at 0.6 eV or less, with 1.5 eV or more for holes, were 0.5 eV too low on average. About a fifth of the library was added after this comparison: most of its magnets, ordered alloys and semimetals, every crystal of over 24 atoms, and those with Pr, Nd or a noble gas. Eleven electron barriers with those metals, seven of them Cr's, were then 0.77 eV off, or 0.43 without Cr on BN, which was 2.2 eV too low. Three more were stopped unfinished.", "properties": {"electron barrier": {"bar": "missed, with an error in a change of substrate of 0.63 eV, against a bar of 0.40 and 1.31 for predicting no change", "least_change_taken_as_resolved": "0.65 eV"}, "hole barrier": {"bar": "missed, with an error in a change of substrate of 0.80 eV, against a bar of 0.40 and 1.71 for predicting no change", "least_change_taken_as_resolved": "0.8 eV"}}, "failed": {"a barrier's change between two metals on one substrate": "an error of 0.44 eV, against a bar of 0.40 and 0.38 for predicting no change", "work of separation": "an error in a change of 1.04 J/m², against a bar of 0.45 and 0.54 for predicting no change"}}, "known_limit": "Against measurements of liquid metals on crystals with a gap, this method's works of separation did worse than predicting no change. They are those of ideal, clean faces, and can be many times the measured ones, above all on diamond, SiC and nitrides. Our DFT code often warns that a k-mesh, which is shifted off Γ, lacks the crystal's symmetry. For 107 bulk crystals with that warning, the HSE06 gaps were within 0.1 eV of VASP's. Its effect on the slabs is untested.", "warnings": ["Nothing tests how far the two crystals would react in time, or whether this interface could be grown. Other faces, endings or oxygen contents can give very different values."], "substrate": {"formula": "Ba2CaWO6", "space_group": "I4/m", "lattice_lengths_A": [5.925, 5.925, 8.382], "face": "(110)", "cells_in_the_ending": 1, "outer_planes_before_relaxing": "CaWO₄, Ba₂O at 2.1 Å, O at 2.3 Å", "on_the_relaxed_bare_face": "each element's outermost atom lies at a depth of 0.0 Å for Ca, 0.1 Å for O, 0.4 Å for W and 2.2 Å for Ba", "hse06_gap_eV": 4.25, "r2scan_rvv10_gap_without_spin_orbit_coupling_eV": 3.27, "spin_orbit_coupling_included": true, "bare_ionisation_energy_eV": 6.34, "bare_electron_affinity_eV": 2.1}, "film": {"formula": "CoPt", "space_group": "P4/mmm", "lattice_lengths_A": [2.672, 2.672, 3.711], "face": "(001)", "cells_in_the_ending": 1, "outer_planes_before_relaxing": "Co, Pt at 1.9 Å", "on_the_relaxed_bare_face": "each element's outermost atom lies at a depth of 0.0 Å for Co and 1.8 Å for Pt", "note": "The lattice lengths are the unstrained crystal's, and the bare levels the strained film's.", "bare_work_function_eV": 4.53}, "fit": "5 cells of CoPt(001) on 1 of Ba₂CaWO₆(110), with [2-10] along [1-11], in 35.1 Å² and 90 atoms; the film is strained by −0.8% and −0.8% in the plane and +0.9% along its normal", "values": {"electron_barrier_eV": 0.86, "hole_barrier_eV": 3.39, "work_of_separation_J_per_m2": 1.72, "shortest_distance_across_A": 1.95, "interface_dipole_eV": 1.57}, "standard_errors": {}, "definitions": {"electron_barrier_eV": "The substrate's conduction edge less the Fermi level.", "hole_barrier_eV": "The Fermi level less the substrate's valence edge.", "work_of_separation_J_per_m2": "The energy to part the interface into two relaxed slabs, with the film still strained.", "shortest_distance_across_A": "The shortest distance between an atom of the substrate and one of the film.", "interface_dipole_eV": "How far joining raises the film's levels against the substrate's, from where a common vacuum level puts them."}, "search": ["the learned potential PET-MAD, with D3's dispersion, relaxed 32 placings of 4 pairs of endings, and has a work of separation of 1.86 J/m² for this one", "Ba₂CaWO₆ ends, before relaxing and in one cell of its face, in CaWO₄, Ba₂O at 2.1 Å, O at 2.3 Å", "CoPt ends, before relaxing and in one cell of its face, in Co, Pt at 1.9 Å", "the potential has no spin, and was given Ni in place of Co", "in the search, ferromagnetic CoPt kept its bulk's structure throughout"], "other_endings": ["in the same DFT with Ba₂CaWO₆ ending in Ba₂O, O at 0.3 Å, CaWO₄ at 2.3 Å, which ranks 0.32 J/m² behind: electron barrier 0.42 eV, hole barrier 3.83 eV, dipole +3.05 eV and work of separation 1.41 J/m², with a bare ionisation energy of 5.30 eV for Ba₂CaWO₆ and Co–O nearest across (its joined cell's furthest atom, of Co, moved 1.03 Å)", "in the same DFT with Ba₂CaWO₆ ending in Ba₂O, O at 0.3 Å, CaWO₄ at 2.3 Å and CoPt ending in Pt, Co at 1.9 Å, which ranks 0.40 J/m² behind: electron barrier 1.67 eV, hole barrier 2.58 eV, dipole +2.50 eV and work of separation 1.27 J/m², with a bare ionisation energy of 5.30 eV for Ba₂CaWO₆, a bare work function of 5.23 eV for CoPt and Pt–O nearest across (its joined cell's furthest atom, of Pt, moved 0.28 Å)"], "bonding": "shortest distance across 1.95 Å (Co–O, the film's atom first); contacts within 1.17 times their covalent radii and 0.7 Å of both atoms' shortest: Co–O 11.4 per nm² at 1.95–1.96 Å, Co–Ca 2.8 per nm² at 2.50 Å", "structure": {"cell_A": [[5.926, 0.0, 0.0], [-0.002, 5.926, 0.0], [0.0, 0.0, 48.0]], "symbols": "O Ba Ba O O Ca W O O O O Ba Ba O O Ca W O O O O Ba Ba O O Ca W O O O O Ba Ba O O Ca W O O O O Ba Ba O O Ca W O O O Pt Co Pt Co Pt Co Pt Co Pt Co Pt Co Pt Co Pt Co Pt Co Pt Co Pt Co Pt Co Pt Co Pt Co Pt Co Pt Co Pt Co Pt Co Pt Co Pt Co", "substrate_atoms": 50, "positions_from_the_learned_potential_A": [[5.61, 5.6, 6.93], [3.12, 5.89, 7.27], [5.89, 3.13, 7.27], [3.06, 3.05, 7.29], [1.6, 1.62, 9.1], [0.02, 0.02, 9.16], [2.96, 2.96, 9.2], [4.31, 1.59, 9.22], [1.61, 4.33, 9.21], [4.33, 4.31, 9.36], [2.88, 2.88, 11.13], [0.0, 2.97, 11.33], [2.97, 0.0, 11.33], [0.05, 0.05, 11.48], [4.57, 4.57, 13.35], [2.96, 2.96, 13.4], [-0.0, 5.93, 13.4], [1.36, 4.57, 13.4], [4.57, 1.36, 13.4], [1.36, 1.36, 13.45], [5.89, 5.89, 15.32], [2.96, 5.93, 15.49], [-0.0, 2.96, 15.49], [3.0, 3.0, 15.67], [1.6, 1.6, 17.53], [-0.0, 5.93, 17.59], [2.96, 2.96, 17.59], [4.32, 1.6, 17.59], [1.6, 4.32, 17.59], [4.32, 4.32, 17.64], [2.92, 2.92, 19.51], [-0.0, 2.96, 19.68], [2.96, 5.93, 19.68], [0.04, 0.04, 19.86], [4.62, 4.52, 21.74], [2.96, 2.96, 21.8], [0.0, 0.0, 21.74], [1.41, 4.62, 21.79], [4.52, 1.31, 21.8], [1.3, 1.41, 21.84], [5.89, 5.88, 23.69], [2.98, 0.0, 23.87], [0.0, 2.98, 23.86], [2.97, 2.98, 24.15], [2.01, 1.27, 26.07], [0.01, 0.01, 25.82], [2.97, 2.97, 26.1], [4.67, 2.01, 26.07], [1.27, 3.93, 26.07], [3.93, 4.67, 26.08], [0.6, 1.78, 41.07], [1.19, 3.56, 39.19], [0.6, 1.78, 37.32], [1.19, 3.56, 35.45], [0.6, 1.78, 33.58], [1.19, 3.56, 31.7], [0.6, 1.78, 29.83], [1.19, 3.56, 27.96], [1.78, 5.33, 41.07], [2.38, 1.19, 39.19], [1.78, 5.33, 37.32], [2.38, 1.19, 35.45], [1.78, 5.33, 33.58], [2.38, 1.19, 31.7], [1.78, 5.33, 29.83], [2.38, 1.19, 27.96], [4.16, 0.59, 41.07], [4.75, 2.37, 39.19], [4.16, 0.59, 37.32], [4.75, 2.37, 35.45], [4.16, 0.59, 33.58], [4.75, 2.37, 31.7], [4.16, 0.59, 29.83], [4.75, 2.37, 27.96], [5.34, 4.15, 41.07], [0.01, 0.0, 39.19], [5.34, 4.15, 37.32], [0.01, 0.0, 35.45], [5.34, 4.15, 33.58], [0.01, 0.0, 31.7], [5.34, 4.15, 29.83], [0.01, 0.0, 27.96], [2.97, 2.96, 41.07], [3.56, 4.74, 39.19], [2.97, 2.96, 37.32], [3.56, 4.74, 35.45], [2.97, 2.96, 33.58], [3.56, 4.74, 31.7], [2.97, 2.96, 29.83], [3.56, 4.74, 27.96]], "relaxed_positions_A": [[5.61, 5.6, 6.93], [3.12, 5.89, 7.27], [5.89, 3.13, 7.27], [3.06, 3.05, 7.29], [1.6, 1.62, 9.1], [0.02, 0.02, 9.16], [2.96, 2.96, 9.2], [4.31, 1.59, 9.22], [1.61, 4.33, 9.21], [4.33, 4.31, 9.36], [2.88, 2.88, 11.13], [0.0, 2.97, 11.33], [2.97, 0.0, 11.33], [0.05, 0.05, 11.48], [4.57, 4.57, 13.35], [2.96, 2.96, 13.4], [-0.0, 5.93, 13.4], [1.36, 4.57, 13.4], [4.57, 1.36, 13.4], [1.36, 1.36, 13.45], [5.89, 5.89, 15.32], [2.96, 5.93, 15.49], [-0.0, 2.96, 15.49], [3.0, 3.0, 15.67], [1.6, 1.6, 17.53], [-0.0, 5.93, 17.59], [2.96, 2.96, 17.59], [4.32, 1.6, 17.59], [1.6, 4.32, 17.59], [4.32, 4.32, 17.64], [2.92, 2.92, 19.51], [-0.0, 2.96, 19.68], [2.96, 5.93, 19.68], [0.04, 0.04, 19.86], [4.65, 4.49, 21.72], [2.96, 2.96, 21.8], [0.0, 0.0, 21.76], [1.43, 4.65, 21.77], [4.49, 1.28, 21.77], [1.28, 1.44, 21.81], [5.9, 5.9, 23.69], [2.97, 0.0, 23.85], [0.0, 2.97, 23.85], [2.98, 2.98, 24.09], [1.97, 1.29, 25.98], [0.0, 0.0, 25.88], [2.97, 2.97, 26.05], [4.65, 1.98, 25.98], [1.28, 3.96, 25.98], [3.96, 4.65, 25.99], [0.6, 1.78, 41.12], [1.19, 3.56, 39.24], [0.6, 1.78, 37.37], [1.19, 3.56, 35.5], [0.6, 1.78, 33.63], [1.23, 3.55, 31.76], [0.61, 1.82, 29.91], [1.18, 3.75, 27.93], [1.78, 5.34, 41.12], [2.38, 1.19, 39.24], [1.78, 5.34, 37.37], [2.38, 1.19, 35.5], [1.78, 5.34, 33.63], [2.38, 1.23, 31.76], [1.82, 5.32, 29.91], [2.18, 1.19, 27.92], [4.15, 0.59, 41.12], [4.75, 2.37, 39.24], [4.15, 0.59, 37.37], [4.75, 2.37, 35.5], [4.15, 0.59, 33.63], [4.71, 2.38, 31.76], [4.12, 0.61, 29.91], [4.75, 2.17, 27.93], [5.34, 4.15, 41.12], [0.01, 0.0, 39.24], [5.34, 4.15, 37.37], [0.01, 0.0, 35.5], [5.34, 4.15, 33.63], [0.01, 0.0, 31.75], [5.33, 4.11, 29.91], [0.01, 0.0, 28.38], [2.97, 2.96, 41.12], [3.56, 4.74, 39.24], [2.97, 2.96, 37.37], [3.56, 4.74, 35.5], [2.97, 2.96, 33.63], [3.56, 4.7, 31.76], [2.97, 2.96, 29.71], [3.76, 4.75, 27.93]], "largest_force_eV_per_A": 0.072}, "run_times": ["structure search with the learned potential PET-MAD and D3 (90 atoms): 236 s on 16 vCPUs (AMD EPYC).", "r²SCAN+rVV10 potentials and edges of a bulk crystal in our DFT code (10 atoms): 16 s on 16 vCPUs (Intel Xeon).", "HSE06 band edges of a bulk crystal in our DFT code (10 atoms): 11 s on 16 vCPUs (AMD EPYC).", "r²SCAN+rVV10 relaxation of a slab in our DFT code, 8 runs (40 to 90 atoms): 74 to 3,714 s each on 16 vCPUs (AMD EPYC, Intel Xeon).", "r²SCAN+rVV10 single point of a slab in our DFT code, 3 runs (90 atoms): 438 to 555 s each on 60 vCPUs (AMD EPYC, Intel Xeon).", "r²SCAN+rVV10 single point of a slab in our DFT code, 4 runs (40 to 50 atoms): 55 to 309 s each on 16 vCPUs (AMD EPYC, Intel Xeon)."]}